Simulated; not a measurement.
{"film": "amorphous InGaZnO₄ of low density (4.75 g/cm³)", "defect": "an oxygen vacancy", "series": "Oxygen vacancies in amorphous InGaZnO₄ of low density (4.75 g/cm³), from site to site", "method": "Plane-wave PAW DFT in our DFT code, at the one k-point (¼, ¼, ¼) and at the film's own fixed lattice. r²SCAN found the structures, with the middle of a smooth cutoff at 330 eV in the searches and then at 540 eV. HSE06, DD-PBE0 and HISS are single points at those structures, at 510 eV. DD-PBE0 has 1/ε∞ = 0.337 of exact exchange, by the film's calculated ε∞, and HISS is a double range-separated hybrid. An even number of electrons was relaxed without spin, and then tested for a lower magnetic state in r²SCAN, but in the hybrids only at saddles with a narrow gap. \"HSE06, relaxed\" is no single point, but has each structure converged again in HSE06. At each charge DFT relaxed starting structures about the site, and for a full shell that stayed there a learned potential proposed more. The lowest form at the site was taken, which needn't be the lowest in the cell. Where hops were searched, it then settled, step by step, into any lower minimum that it reaches with its electrons kept, either over less than 0.2 eV or, if that minimum is no hop away, by a way no higher than its lowest hop. Values are for the settled form unless they say otherwise. A vacancy lies at that O site of the perfect film which is left over when all O are matched to those by the least movement, so it can move while trapped electrons stay on some of the same metals. An ionised one often settles at another site, and its main level then includes that move. Annealing, which wasn't done, would let an ionised one find lower sites and the glass close up further about it, and so raise its levels. A hop moves an O or H by over 1.5 Å to another site, or changes what an H is bonded to. It keeps any trapped electrons at every minimum and saddle on its way, and in r²SCAN has a barrier back of at least 0.15 eV. Its barrier is r²SCAN's highest saddle over the start, with no zero-point energy or correction for images. Where it has several, those within 0.1 eV of that one were tested too, and some lower ones, as where its prefactor is large. Its rate adds the waiting time over any of them that lengthens the wait by a quarter or more in some method. An untested one may still be the slowest. A rate is along that one way, and counts no time in any minimum but the start. A hop's end may fall further. A single hop may be undone, so these aren't the activation energies of diffusion. Climbing-image nudged elastic bands (NEBs) ran towards the likeliest neighbouring minima. A saddle was sought at each hump, and any that converged was relaxed down both sides, until saddles, or NEBs with no hump, joined the two ends, or a few rounds had run. The lowest hops found are given, with each sort of end in turn. Rates are from harmonic transition-state theory with quantum modes and no thermal expansion, times Skodje and Truhlar's tunnelling factor for a parabolic barrier. A prefactor is one saddle's rate divided by exp(−barrier/kT), so it includes the zero-point energy, which the barrier leaves out. Every method's rate has r²SCAN's prefactor, in which any other mode within 15 cm⁻¹ of zero counts as 15. The modes are the whole cell's, at the lower cutoff. Structures and charges are r²SCAN's. In, Ga and Zn count as bonded to O within 2.65, 2.35 and 2.5 Å, and to H within 2.45, 2.2 and 2.25. A bond to O is broken or made if it passes that by 0.15 Å on both sides. Coordinates are in Å from the O, the vacant site, the H or the middle of two H.", "film's_making": "The film is modelled by 8 cubic, periodic and stoichiometric cells of 168 atoms, with no surface and no hydrogen of their own. A learned potential cooled each from a melt, at 10 K/ps from 1,900 to 700 K, in a swollen box that it then released, which left it less dense, with wider voids. r²SCAN relaxed the cells to zero pressure, though a cube keeps a shear stress of about 1 GPa, and aged them: it put a vacancy (neutral, and +2) or a proton at each O, or a hydride beside each metal atom, relaxed, undid that and relaxed again, and kept any form that was over 0.04 eV lower with no O–O or metal–metal bond. A wider search can still find lower ones. A sputtered or ALD film isn't made so, and its structure may differ.", "known_errors": "At 34 sites r²SCAN's search was repeated with twice the effort and another seed. Of their 50 lowest barriers, 37 stayed within 0.05 eV. The rest moved by a median of 24%, and three several-fold, mostly as the defect began in another form. At the full cutoff and with opposite finite differences, 12 hops' r²SCAN prefactors moved by 0.08 of a decade (root mean square; 20%), but the harmonic approximation itself wasn't tested. Converged again in cells eight times as large, in r²SCAN at the lower cutoff, 61 barriers moved by 0.10 eV (root mean square; 12% of their mean), and most where the defect rearranges the film widely. Nine more had saddles whose filled level lay over r²SCAN's conduction edge or within 0.3 eV of it, and at least four of those ionised. Even with their electrons kept at the defect, the nine fell by 25% on average (17% in HSE06 at those structures), and two by over 75%. At the same structures, 31 r²SCAN barriers differed in VASP by 0.05 eV (root mean square; 6%). Against the RPA at the same structures, 36 barriers of defects with H were on average 12% lower in r²SCAN, and 7 to 8% in HSE06 and DD-PBE0, while HISS's scattered by 12%. For 24 of bare vacancies, the root mean square difference was 5% in HSE06 and DD-PBE0, 10% in r²SCAN and 14% in HISS. ", "lab_check": "We found no measured barrier or rate that is known to be this defect's, so these values are unchecked. Models of films' anneals and transistors' drift that were built on like calculations have missed their tests against measurements.", "cell": {"atoms": "In24 Ga24 Zn24 O96", "side_Å": 13.71, "film's_density_g/cm³": 4.75}, "site": "cell 4, site 78 (InGaZn), an O that was chosen at random, apart from its cell's others", "charges": [{"charge": "+2", "start": {"vacant_O_site_in_the_perfect_film": {"its_metals_(and_how_many_O_each_has)": "Ga at 1.85 Å (4 O), Zn at 1.99 Å (4 O), In at 2.07 Å (5 O)", "Bader_charge_e": -1.3, "electron's_potential_energy_over_the_mean_at_O_eV": 0.94}}, "search": "9 relaxations at neighbouring places, 17 NEBs and 22 saddles, after pooling with another search in this cell", "hops": [{"hop": "the vacancy moves", "saddles_on_the_way": 3, "at_the_highest": "a rearrangement on the way", "film's_change": {"furthest_move": "O by 1.79 Å", "move_over_0.5_Å": "6 O, 2 Ga and 1 Zn", "bonds_broken": "1 In–O, 1 Ga–O and 2 Zn–O", "bonds_made": "1 In–O and 2 Ga–O"}, "saddle": {"its_unstable_mode_moves_most": "O", "moving_O's_metals": "Ga at 1.79 Å (4 O), In at 2.07 Å (4 O)", "atoms_within_3.5_Å_of_the_moving_O_xyz": "O 0.00 0.00 0.00; Ga 0.78 -1.58 -0.31; In -1.40 0.77 -1.31; O 2.00 -1.42 -1.71; O -2.71 -0.79 -1.00; O 1.25 -2.49 1.26; O -1.83 2.54 -0.37; In -2.64 -1.44 0.98; O -0.12 -2.94 -1.22; Zn 2.23 2.26 -0.42", "imaginary_wavenumber_cm⁻¹": 85}, "end": {"metals_about_the_emptied_site": "InGaZn"}, "end_over_the_start_eV": {"r²SCAN": -0.42, "HSE06": -0.28, "DD-PBE0": -0.31, "HISS": -0.32, "HSE06, relaxed": -0.28}, "barrier_eV": {"r²SCAN": 0.31, "HSE06": 0.3, "DD-PBE0": 0.25, "HISS": 0.22, "HSE06, relaxed": 0.3}, "barrier's_range_across_methods": {"eV": 0.09, "percent_of_their_mean": 31}, "zero-point_change_eV": 0.03, "other_saddles_that_slow_it": [{"over_r²SCAN's_highest_eV": {"r²SCAN": -0.08, "HSE06": 0.04, "DD-PBE0": 0.05, "HISS": 0.09}, "imaginary_wavenumber_cm⁻¹": 86, "zero-point_change_eV": 0.02, "prefactor_THz": {"100 °C": 2.3, "250 °C": 2.5, "400 °C": 2.6}}, {"over_r²SCAN's_highest_eV": {"r²SCAN": -0.13, "HSE06": 0.05, "DD-PBE0": 0.1, "HISS": 0.17}, "imaginary_wavenumber_cm⁻¹": 121, "zero-point_change_eV": 0.0, "prefactor_THz": {"100 °C": 0.97, "250 °C": 0.95, "400 °C": 0.95}}], "rates": {"100 °C": {"prefactor_THz": 1.2, "log10_of_the_rate_per_second": {"r²SCAN": 7.9, "HSE06": 7.0, "DD-PBE0": 7.1, "HISS": 6.7, "HSE06, relaxed": 7.0}, "range_in_decades": 1.2}, "250 °C": {"prefactor_THz": 1.4, "log10_of_the_rate_per_second": {"r²SCAN": 9.1, "HSE06": 8.4, "DD-PBE0": 8.5, "HISS": 8.2, "HSE06, relaxed": 8.4}, "range_in_decades": 0.9}, "400 °C": {"prefactor_THz": 1.6, "log10_of_the_rate_per_second": {"r²SCAN": 9.7, "HSE06": 9.1, "DD-PBE0": 9.2, "HISS": 9.0, "HSE06, relaxed": 9.1}, "range_in_decades": 0.8}}, "notes": ["Its rates count the other saddles given too, while the barrier and the prefactor beside them are those of r²SCAN's highest alone. A height over it is from single points at both saddles, as the search left them, with spin tested only at a narrow gap. Relaxed HSE06 takes HSE06's."]}, {"hop": "the vacancy moves", "saddles_on_the_way": 2, "film's_change": {"furthest_move": "O by 1.53 Å", "move_over_0.5_Å": "5 O, 3 Zn and 1 Ga", "bonds_broken": "1 Ga–O and 2 Zn–O", "bonds_made": "2 In–O and 1 Zn–O"}, "saddle": {"its_unstable_mode_moves_most": "O", "moving_O's_metals": "Ga at 1.79 Å (4 O), Zn at 1.80 Å (4 O)", "atoms_within_3.5_Å_of_the_moving_O_xyz": "O 0.00 0.00 0.00; Ga -1.38 1.11 -0.25; Zn 1.72 -0.30 -0.45; O -2.69 -0.37 -0.15; Ga 1.63 2.15 1.02; O -1.07 2.08 -1.80; O 2.73 0.59 0.96; O -1.08 0.15 2.83; O 0.11 3.06 0.49; In -2.06 -2.10 -1.03; O 2.09 1.35 -2.16; O -2.41 1.98 1.05; O 2.62 -1.37 -1.75; In -2.93 0.03 1.91", "imaginary_wavenumber_cm⁻¹": 175}, "end": {"metals_about_the_emptied_site": "Ga2Zn"}, "end_over_the_start_eV": {"r²SCAN": 0.41, "HSE06": 0.51, "DD-PBE0": 0.5, "HISS": 0.51, "HSE06, relaxed": 0.5}, "barrier_eV": {"r²SCAN": 0.96, "HSE06": 1.03, "DD-PBE0": 1.01, "HISS": 1.02, "HSE06, relaxed": 1.03}, "barrier's_range_across_methods": {"eV": 0.07, "percent_of_their_mean": 7}, "zero-point_change_eV": 0.02, "rates": {"100 °C": {"prefactor_THz": 4.8, "log10_of_the_rate_per_second": {"r²SCAN": -0.2, "HSE06": -1.2, "DD-PBE0": -1.0, "HISS": -1.0, "HSE06, relaxed": -1.2}, "range_in_decades": 1.0}, "250 °C": {"prefactor_THz": 5.7, "log10_of_the_rate_per_second": {"r²SCAN": 3.5, "HSE06": 2.8, "DD-PBE0": 3.0, "HISS": 3.0, "HSE06, relaxed": 2.9}, "range_in_decades": 0.7}, "400 °C": {"prefactor_THz": 6.1, "log10_of_the_rate_per_second": {"r²SCAN": 5.6, "HSE06": 5.1, "DD-PBE0": 5.2, "HISS": 5.2, "HSE06, relaxed": 5.1}, "range_in_decades": 0.5}}}, {"hop": "the vacancy moves", "saddles_on_the_way": 3, "film's_change": {"furthest_move": "O by 2.20 Å", "move_over_0.5_Å": "4 O, 2 Ga and 1 Zn", "bonds_broken": "2 Ga–O and 1 Zn–O", "bonds_made": "2 In–O and 2 Ga–O"}, "saddle": {"its_unstable_mode_moves_most": "O", "moving_O's_metals": "Ga at 1.79 Å (4 O), Zn at 1.84 Å (3 O)", "atoms_within_3.5_Å_of_the_moving_O_xyz": "O 0.00 0.00 0.00; Ga -0.06 -1.56 -0.88; Zn 0.90 0.65 1.47; O 1.29 2.47 -0.38; O -2.08 -1.56 -1.19; In -2.59 -0.97 0.79; Ga 2.12 1.33 -1.43; O -0.40 1.82 2.29; O 0.30 -2.96 0.24; O 0.76 -1.74 -2.46", "imaginary_wavenumber_cm⁻¹": 161}, "end": {"metals_about_the_emptied_site": "Ga2Zn"}, "end_over_the_start_eV": {"r²SCAN": 0.54, "HSE06": 0.74, "DD-PBE0": 0.75, "HISS": 0.82, "HSE06, relaxed": 0.73}, "barrier_eV": {"r²SCAN": 1.14, "HSE06": 1.42, "DD-PBE0": 1.46, "HISS": 1.54, "HSE06, relaxed": 1.39}, "barrier's_range_across_methods": {"eV": 0.39, "percent_of_their_mean": 28}, "zero-point_change_eV": 0.0, "rates": {"100 °C": {"prefactor_THz": 12.0, "log10_of_the_rate_per_second": {"r²SCAN": -2.4, "HSE06": -6.1, "DD-PBE0": -6.7, "HISS": -7.7, "HSE06, relaxed": -5.7}, "range_in_decades": 5.3}, "250 °C": {"prefactor_THz": 12.0, "log10_of_the_rate_per_second": {"r²SCAN": 2.1, "HSE06": -0.6, "DD-PBE0": -1.0, "HISS": -1.7, "HSE06, relaxed": -0.3}, "range_in_decades": 3.8}, "400 °C": {"prefactor_THz": 12.0, "log10_of_the_rate_per_second": {"r²SCAN": 4.5, "HSE06": 2.4, "DD-PBE0": 2.1, "HISS": 1.6, "HSE06, relaxed": 2.7}, "range_in_decades": 2.9}}}]}, {"charge": "0", "start": {"vacant_O_site_in_the_perfect_film": {"its_metals_(and_how_many_O_each_has)": "Ga at 1.85 Å (4 O), Zn at 1.99 Å (4 O), In at 2.07 Å (5 O)", "Bader_charge_e": -1.3, "electron's_potential_energy_over_the_mean_at_O_eV": 0.94}, "trapped_electrons": {"of_the_highest_filled_level": "Ga with 3 O has 19% (and gains 0.61 e), In with 4 O has 17% (and gains 0.52 e)", "closest_of_those_metals": "Ga–In at 2.78 Å, against 3.44 in the perfect film"}}, "search": "10 relaxations at neighbouring places, 10 NEBs and 14 saddles", "ionising": "It can give electrons to the conduction band. In r²SCAN the lowest such way found has its top 0.17 eV over the start. That is only an upper bound, and has no rate, since the band lies well over its true edge at this k-point.", "hops": "None with a converged saddle and its electrons trapped all the way was found within about 3.5 eV, which doesn't show that there is none."}], "note_on_the_runs": "A run of rough relaxations has up to four, with the time of all and the steps of the longest.", "run_times": ["rough r²SCAN relaxations of a search, in our DFT code, 6 runs (167 atoms): 137 to 523 s each on 8 vCPUs (AMD EPYC).", "rough r²SCAN bands, with their saddles and descents, in our DFT code, 27 runs (167 atoms): 175 to 1,854 s each on 8 vCPUs (AMD EPYC).", "a rough r²SCAN saddle and its descents, in our DFT code (167 atoms): 519 s on 4 vCPUs (AMD EPYC 9755).", "r²SCAN saddle search and single point, in our DFT code, 4 runs (167 atoms): 330 to 1,019 s each on 8 vCPUs (AMD EPYC, Intel Xeon).", "single points in HSE06, DD-PBE0, HISS, with the search for lower states, in our DFT code (167 atoms): 42 s on one H100.", "HSE06 saddle search and single point, in our DFT code (167 atoms): 37 s on one H100.", "r²SCAN relaxation and single point, in our DFT code, 3 runs (167 atoms): 258 to 285 s each on 8 vCPUs (AMD EPYC).", "single points in HSE06, DD-PBE0, HISS, with the search for lower states, in our DFT code, 5 runs (167 atoms): 39 to 53 s each on one H200.", "HSE06 relaxation and single point, in our DFT code, 2 runs (167 atoms): 24 to 35 s each on one H200.", "the whole cell's rough r²SCAN force constants, by finite differences, in our DFT code, 2 runs (167 atoms): 161 to 183 s each on one H200.", "the whole cell's rough r²SCAN force constants, by finite differences, in our DFT code (167 atoms): 3,493 s on 16 vCPUs (AMD EPYC).", "HSE06 saddle search and single point, in our DFT code, 2 runs (167 atoms): 41 to 65 s each on one H200.", "HSE06 relaxation and single point, in our DFT code (167 atoms): 28 s on one H100.", "the whole cell's rough r²SCAN force constants, by finite differences, in our DFT code, 3 runs (167 atoms): 177 to 194 s each on one H100.", "single points in r²SCAN, HSE06, DD-PBE0, HISS, with the search for lower states, in our DFT code, 3 runs (167 atoms): 42 to 55 s each on one H100."]}